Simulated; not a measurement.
{"film": "amorphous Ga–Zn oxide (Ga:Zn = 1:2)", "defect": "an oxygen vacancy", "series": "Oxygen vacancies in amorphous Ga–Zn oxide (Ga:Zn = 1:2), from site to site", "method": "Plane-wave PAW DFT in our DFT code, at the one k-point (¼, ¼, ¼) and at the film's own fixed lattice. r²SCAN found the structures, with the middle of a smooth cutoff at 330 eV in the searches and then at 540 eV. HSE06, DD-PBE0 and HISS are single points at those structures, at 510 eV. DD-PBE0 has 1/ε∞ = 0.302 of exact exchange, by the film's calculated ε∞, and HISS is a double range-separated hybrid. An even number of electrons was relaxed without spin, and then tested for a lower magnetic state in r²SCAN, but in the hybrids only at saddles with a narrow gap. \"HSE06, relaxed\" is no single point, but has each structure converged again in HSE06. At each charge DFT relaxed starting structures about the site, and for a full shell that stayed there a learned potential proposed more. The lowest form at the site was taken, which needn't be the lowest in the cell. Where hops were searched, it then settled, step by step, into any lower minimum that it reaches with its electrons kept, either over less than 0.2 eV or, if that minimum is no hop away, by a way no higher than its lowest hop. Values are for the settled form unless they say otherwise. A vacancy lies at that O site of the perfect film which is left over when all O are matched to those by the least movement, so it can move while trapped electrons stay on some of the same metals. An ionised one often settles at another site, and its main level then includes that move. Annealing, which wasn't done, would let an ionised one find lower sites and the glass close up further about it, and so raise its levels. A hop moves an O or H by over 1.5 Å to another site, or changes what an H is bonded to. It keeps any trapped electrons at every minimum and saddle on its way, and in r²SCAN has a barrier back of at least 0.15 eV. Its barrier is r²SCAN's highest saddle over the start, with no zero-point energy or correction for images. Where it has several, those within 0.1 eV of that one were tested too, and some lower ones, as where its prefactor is large. Its rate adds the waiting time over any of them that lengthens the wait by a quarter or more in some method. An untested one may still be the slowest. A rate is along that one way, and counts no time in any minimum but the start. A hop's end may fall further. A single hop may be undone, so these aren't the activation energies of diffusion. Climbing-image nudged elastic bands (NEBs) ran towards the likeliest neighbouring minima. A saddle was sought at each hump, and any that converged was relaxed down both sides, until saddles, or NEBs with no hump, joined the two ends, or a few rounds had run. The lowest hops found are given, with each sort of end in turn. Rates are from harmonic transition-state theory with quantum modes and no thermal expansion, times Skodje and Truhlar's tunnelling factor for a parabolic barrier. A prefactor is one saddle's rate divided by exp(−barrier/kT), so it includes the zero-point energy, which the barrier leaves out. Every method's rate has r²SCAN's prefactor, in which any other mode within 15 cm⁻¹ of zero counts as 15. The modes are the whole cell's, at the lower cutoff. Structures and charges are r²SCAN's. In, Ga and Zn count as bonded to O within 2.65, 2.35 and 2.5 Å, and to H within 2.45, 2.2 and 2.25. A bond to O is broken or made if it passes that by 0.15 Å on both sides. Coordinates are in Å from the O, the vacant site, the H or the middle of two H.", "film's_making": "The film is modelled by 7 cubic, periodic and stoichiometric cells of 156 atoms, with no surface and no hydrogen of their own. A learned potential cooled each from a melt, at 30 K/ps from 1,900 to 700 K, at no pressure. Most compositions were cooled more slowly, but those like this one then tend to crystallise. 1 more of this film's cells was dropped for beginning to crystallise. r²SCAN relaxed the cells to zero pressure, though a cube keeps a shear stress of about 1 GPa, and aged them: it put a vacancy (neutral, and +2) or a proton at each O, or a hydride beside each metal atom, relaxed, undid that and relaxed again, and kept any form that was over 0.04 eV lower with no O–O or metal–metal bond. A wider search can still find lower ones. A sputtered or ALD film isn't made so, and its structure may differ.", "known_errors": "At 34 sites r²SCAN's search was repeated with twice the effort and another seed. Of their 50 lowest barriers, 37 stayed within 0.05 eV. The rest moved by a median of 24%, and three several-fold, mostly as the defect began in another form. At the full cutoff and with opposite finite differences, 12 hops' r²SCAN prefactors moved by 0.08 of a decade (root mean square; 20%), but the harmonic approximation itself wasn't tested. Converged again in cells eight times as large, in r²SCAN at the lower cutoff, 61 barriers moved by 0.10 eV (root mean square; 12% of their mean), and most where the defect rearranges the film widely. Nine more had saddles whose filled level lay over r²SCAN's conduction edge or within 0.3 eV of it, and at least four of those ionised. Even with their electrons kept at the defect, the nine fell by 25% on average (17% in HSE06 at those structures), and two by over 75%. At the same structures, 31 r²SCAN barriers differed in VASP by 0.05 eV (root mean square; 6%). Against the RPA at the same structures, 36 barriers of defects with H were on average 12% lower in r²SCAN, and 7 to 8% in HSE06 and DD-PBE0, while HISS's scattered by 12%. For 24 of bare vacancies, the root mean square difference was 5% in HSE06 and DD-PBE0, 10% in r²SCAN and 14% in HISS. ", "lab_check": "We found no measured barrier or rate that is known to be this defect's, so these values are unchecked. Models of films' anneals and transistors' drift that were built on like calculations have missed their tests against measurements.", "cell": {"atoms": "Ga24 Zn48 O84", "side_Å": 12.56, "film's_density_g/cm³": 5.14}, "site": "cell 1, site 123 (GaZn3), an O that was chosen at random, apart from its cell's others", "charges": [{"charge": "+2", "start": {"vacant_O_site_in_the_perfect_film": {"its_metals_(and_how_many_O_each_has)": "Ga at 1.89 Å (5 O), Zn at 1.96 Å (4 O), Zn at 2.01 Å (4 O), Zn at 2.02 Å (4 O)", "Bader_charge_e": -1.3, "electron's_potential_energy_over_the_mean_at_O_eV": 0.22}}, "search": "11 relaxations at neighbouring places, 53 NEBs and 63 saddles, after pooling with another search in this cell", "hops": [{"hop": "the vacancy moves", "saddles_on_the_way": 1, "at_the_highest": "a rearrangement on the way", "film's_change": {"furthest_move": "O by 1.67 Å", "move_over_0.5_Å": "5 O, 3 Zn and 1 Ga", "bonds_broken": "1 Ga–O and 5 Zn–O", "bonds_made": "1 Ga–O and 6 Zn–O"}, "saddle": {"its_unstable_mode_moves_most": "Ga", "moving_O's_metals": "Ga at 1.83 Å (4 O), Zn at 1.84 Å (3 O), Zn at 2.13 Å (4 O)", "atoms_within_3.5_Å_of_the_moving_O_xyz": "O 0.00 0.00 0.00; Ga 1.50 -1.01 -0.30; Zn 0.47 1.75 0.29; Zn -1.96 -0.60 -0.60; O -1.35 -2.40 -0.08; O 1.39 -2.05 1.26; O -1.34 2.56 0.09; Ga -0.85 -0.03 2.78; Ga -0.38 -2.66 1.41; O -2.14 0.62 -2.15; O 3.19 -0.20 -0.31; O 1.81 -2.31 -1.58; O 0.71 0.66 3.28", "imaginary_wavenumber_cm⁻¹": 80}, "end": {"metals_about_the_emptied_site": "Ga2Zn2"}, "end_over_the_start_eV": {"r²SCAN": 0.0, "HSE06": -0.07, "DD-PBE0": -0.07, "HISS": -0.08, "HSE06, relaxed": -0.07}, "barrier_eV": {"r²SCAN": 0.29, "HSE06": 0.29, "DD-PBE0": 0.29, "HISS": 0.28, "HSE06, relaxed": 0.29}, "barrier's_range_across_methods": {"eV": 0.02, "percent_of_their_mean": 6}, "zero-point_change_eV": 0.0, "rates": {"100 °C": {"prefactor_THz": 4.1, "log10_of_the_rate_per_second": {"r²SCAN": 8.7, "HSE06": 8.8, "DD-PBE0": 8.7, "HISS": 8.9, "HSE06, relaxed": 8.7}, "range_in_decades": 0.2}, "250 °C": {"prefactor_THz": 4.4, "log10_of_the_rate_per_second": {"r²SCAN": 9.8, "HSE06": 9.9, "DD-PBE0": 9.9, "HISS": 10.0, "HSE06, relaxed": 9.8}, "range_in_decades": 0.2}, "400 °C": {"prefactor_THz": 4.6, "log10_of_the_rate_per_second": {"r²SCAN": 10.5, "HSE06": 10.5, "DD-PBE0": 10.5, "HISS": 10.6, "HSE06, relaxed": 10.5}, "range_in_decades": 0.1}}}, {"hop": "the vacancy moves", "saddles_on_the_way": 5, "at_the_highest": "a rearrangement on the way", "film's_change": {"furthest_move": "O by 2.95 Å", "move_over_0.5_Å": "6 O, 6 Zn and 1 Ga", "bonds_broken": "1 Ga–O and 10 Zn–O", "bonds_made": "1 Ga–O and 6 Zn–O"}, "saddle": {"its_unstable_mode_moves_most": "Zn", "moving_O's_metals": "Zn at 1.94 Å (3 O), Zn at 1.95 Å (3 O), Zn at 2.05 Å (4 O), Zn at 2.38 Å (5 O)", "atoms_within_3.5_Å_of_the_moving_O_xyz": "O 0.00 0.00 0.00; Zn -1.57 -1.12 -0.26; Zn 1.46 -0.96 -0.87; Zn -0.06 1.09 1.73; Zn -1.74 1.52 -0.58; O -2.95 0.06 0.14; O -0.35 2.58 -1.38; Zn 1.18 1.72 -2.12; Zn 2.68 1.21 0.78; O 1.82 -0.10 -2.47; O -1.33 -2.74 0.62; O -1.47 2.54 1.15; O 1.75 -2.69 -0.08; O 1.74 1.35 2.36; O -1.48 0.58 3.00", "imaginary_wavenumber_cm⁻¹": 63}, "end": {"metals_about_the_emptied_site": "Zn4"}, "end_over_the_start_eV": {"r²SCAN": -0.25, "HSE06": -0.36, "DD-PBE0": -0.37, "HISS": -0.44, "HSE06, relaxed": -0.36}, "barrier_eV": {"r²SCAN": 0.89, "HSE06": 0.93, "DD-PBE0": 0.97, "HISS": 0.96, "HSE06, relaxed": 0.93}, "barrier's_range_across_methods": {"eV": 0.08, "percent_of_their_mean": 8}, "zero-point_change_eV": 0.01, "other_saddles_that_slow_it": [{"over_r²SCAN's_highest_eV": {"r²SCAN": -0.01, "HSE06": -0.02, "DD-PBE0": -0.03, "HISS": -0.03}, "imaginary_wavenumber_cm⁻¹": 79, "zero-point_change_eV": 0.0, "prefactor_THz": {"100 °C": 5.9, "250 °C": 6.5, "400 °C": 6.7}}], "rates": {"100 °C": {"prefactor_THz": 5.6, "log10_of_the_rate_per_second": {"r²SCAN": 0.5, "HSE06": 0.1, "DD-PBE0": -0.5, "HISS": -0.3, "HSE06, relaxed": 0.1}, "range_in_decades": 1.0}, "250 °C": {"prefactor_THz": 6.5, "log10_of_the_rate_per_second": {"r²SCAN": 4.0, "HSE06": 3.7, "DD-PBE0": 3.2, "HISS": 3.4, "HSE06, relaxed": 3.7}, "range_in_decades": 0.7}, "400 °C": {"prefactor_THz": 6.9, "log10_of_the_rate_per_second": {"r²SCAN": 5.9, "HSE06": 5.7, "DD-PBE0": 5.3, "HISS": 5.5, "HSE06, relaxed": 5.7}, "range_in_decades": 0.6}}, "notes": ["Its rates count the other saddle given too, while the barrier and the prefactor beside them are those of r²SCAN's highest alone. A height over it is from single points at both saddles, as the search left them, with spin tested only at a narrow gap. Relaxed HSE06 takes HSE06's."]}, {"hop": "the vacancy moves", "saddles_on_the_way": 4, "at_the_highest": "a rearrangement on the way", "film's_change": {"furthest_move": "O by 2.12 Å", "move_over_0.5_Å": "3 O and 6 Zn", "bonds_broken": "9 Zn–O", "bonds_made": "1 Ga–O and 6 Zn–O"}, "saddle": {"its_unstable_mode_moves_most": "Zn", "moving_O's_metals": "Zn at 1.91 Å (3 O), Zn at 1.97 Å (4 O), Zn at 2.05 Å (5 O)", "atoms_within_3.5_Å_of_the_moving_O_xyz": "O 0.00 0.00 0.00; Zn 1.55 -0.92 -0.64; Zn -1.56 -1.19 -0.21; Zn -1.40 1.48 -0.24; Zn 0.18 1.40 2.24; O -2.76 0.10 0.49; Zn 1.44 1.82 -1.76; O -0.05 2.78 -0.96; O -1.08 -2.63 0.95; O 2.10 0.01 -2.15; O -1.22 2.61 1.48; O 1.99 -2.59 0.22; Zn 2.95 1.27 1.09", "imaginary_wavenumber_cm⁻¹": 86}, "end": {"metals_about_the_emptied_site": "Zn4"}, "end_over_the_start_eV": {"r²SCAN": 0.76, "HSE06": 0.81, "DD-PBE0": 0.85, "HISS": 0.87, "HSE06, relaxed": 0.81}, "barrier_eV": {"r²SCAN": 0.94, "HSE06": 0.98, "DD-PBE0": 1.04, "HISS": 1.06, "HSE06, relaxed": 0.98}, "barrier's_range_across_methods": {"eV": 0.12, "percent_of_their_mean": 12}, "zero-point_change_eV": 0.0, "other_saddles_that_slow_it": [{"over_r²SCAN's_highest_eV": {"r²SCAN": -0.05, "HSE06": -0.06, "DD-PBE0": -0.06, "HISS": -0.1}, "imaginary_wavenumber_cm⁻¹": 63, "zero-point_change_eV": 0.01, "prefactor_THz": {"100 °C": 5.6, "250 °C": 6.5, "400 °C": 6.9}}], "rates": {"100 °C": {"prefactor_THz": 4.6, "log10_of_the_rate_per_second": {"r²SCAN": -0.1, "HSE06": -0.7, "DD-PBE0": -1.4, "HISS": -1.6, "HSE06, relaxed": -0.7}, "range_in_decades": 1.5}, "250 °C": {"prefactor_THz": 4.9, "log10_of_the_rate_per_second": {"r²SCAN": 3.5, "HSE06": 3.1, "DD-PBE0": 2.6, "HISS": 2.5, "HSE06, relaxed": 3.1}, "range_in_decades": 1.0}, "400 °C": {"prefactor_THz": 5.0, "log10_of_the_rate_per_second": {"r²SCAN": 5.5, "HSE06": 5.2, "DD-PBE0": 4.8, "HISS": 4.7, "HSE06, relaxed": 5.2}, "range_in_decades": 0.8}}, "notes": ["Its rates count the other saddle given too, while the barrier and the prefactor beside them are those of r²SCAN's highest alone. A height over it is from single points at both saddles, as the search left them, with spin tested only at a narrow gap. Relaxed HSE06 takes HSE06's."]}]}, {"charge": "0", "start": {"vacant_O_site_in_the_perfect_film": {"its_metals_(and_how_many_O_each_has)": "Ga at 1.89 Å (5 O), Zn at 1.96 Å (4 O), Zn at 2.01 Å (4 O), Zn at 2.02 Å (4 O)", "Bader_charge_e": -1.3, "electron's_potential_energy_over_the_mean_at_O_eV": 0.22}, "trapped_electrons": {"of_the_highest_filled_level": "Ga with 3 O has 19% (and gains 0.78 e), Zn with 3 O has 14% (and gains 0.32 e), Zn with 3 O has 7% (and gains 0.13 e)", "closest_of_those_metals": "Ga–Zn at 2.57 Å, against 3.30 in the perfect film"}}, "search": "12 relaxations at neighbouring places, 14 NEBs and 16 saddles", "ionising": "It can give electrons to the conduction band. In r²SCAN the lowest such way found has its top 0.57 eV over the start. That is only an upper bound, and has no rate, since the band lies well over its true edge at this k-point.", "hops": "None with a converged saddle and its electrons trapped all the way was found within about 3.5 eV, which doesn't show that there is none."}], "note_on_the_runs": "A run of rough relaxations has up to four, with the time of all and the steps of the longest.", "run_times": ["rough r²SCAN relaxations of a search, in our DFT code, 6 runs (155 atoms): 396 to 1,351 s each on 4 vCPUs (AMD EPYC, Intel Xeon).", "rough r²SCAN bands, with their saddles and descents, in our DFT code, 41 runs (155 atoms): 379 to 4,957 s each on 4 vCPUs (AMD EPYC, Intel Xeon).", "a rough r²SCAN saddle and its descents, in our DFT code (155 atoms): 388 s on 4 vCPUs (AMD EPYC 9755).", "rough r²SCAN bands, with their saddles and descents, in our DFT code, 26 runs (155 atoms): 103 to 1,347 s each on 8 vCPUs (AMD EPYC, AMD EPYC 9755, Intel Xeon).", "r²SCAN saddle search and single point, in our DFT code, 4 runs (155 atoms): 154 to 709 s each on 8 vCPUs (AMD EPYC, AMD EPYC 9755, Intel Xeon).", "single points in HSE06, DD-PBE0, HISS, with the search for lower states, in our DFT code, 6 runs (155 atoms): 35 to 53 s each on one H100.", "HSE06 saddle search and single point, in our DFT code, 3 runs (155 atoms): 29 to 31 s each on one H100.", "r²SCAN relaxation and single point, in our DFT code, 3 runs (155 atoms): 213 to 339 s each on 8 vCPUs (AMD EPYC 9755, Intel Xeon).", "HSE06 relaxation and single point, in our DFT code, 3 runs (155 atoms): 21 to 30 s each on one H100.", "the whole cell's rough r²SCAN force constants, by finite differences, in our DFT code, 5 runs (155 atoms): 153 to 175 s each on one H100.", "single points in r²SCAN, HSE06, DD-PBE0, HISS, with the search for lower states, in our DFT code, 3 runs (155 atoms): 43 to 57 s each on one H100."]}